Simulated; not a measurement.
{"series": "Local modes of C_O–H_i in Hf₀.₅Zr₀.₅O₂ in hafnia's polar orthorhombic form, with Hf and Zr in alternate (001) planes, by charge", "what_changes": "the charge", "about": "These values are gathered from the members' own records, and the series may have further members that aren't given here. A pair of members is compared in the methods that have both. The methods disagree on it if two put it in opposite orders, each by more than any stated margin, and it's otherwise too close to tell if one is within that margin. Signs are counted likewise. A percentage is null where the mean size is within the margin. Agreement between methods doesn't show that they're right.", "quantities": [{"quantity": "the harmonic wavenumber of the highest local vibrational mode of the defect's light atoms and their neighbours, in cm⁻¹", "methods_and_checks": ["Plane-wave PAW DFT in VASP, by finite displacements, in cells of 64 to 224 sites. Each method relaxes the defect itself, on one fixed lattice. A mode counts as local only outside the host's phonon bands, so a defect with none may still vibrate faster than one whose mode lies in a gap between them. Another method's value is for the mode that is highest in r²SCAN, though it may not be that method's own highest. It's r²SCAN's value times their ratio, which may be from a smaller cell or fewer k-points. A small v is a vacancy. For modes of H, r²SCAN passed a check against 43 measured lines, mostly stretches, in Si, Ge, III–V and II–VI compounds and oxides. Taking the anharmonic fundamental where one is given, it was 3.3% off on average and 12% at worst, and its changes between defects in one host were 15% off, with the right sign in all 61 that were over 3%. Ten of those stretches have only a harmonic value, which was 5% too high on average. With the same anharmonic shifts, HSE06 was about 4% off (mostly too high), PBEsol 6% (mostly too low) and RPBE 3%."], "members": [{"member": "-3", "note": "In r²SCAN it lies 94% above the host's phonon bands. The light atom with the largest share is H (98%), which is nearest to Zr at 1.97 Å and Hf at 2.02 Å. Its form may be metastable in r²SCAN.", "r²SCAN": 1517.0, "HSE06": 1516.0, "PBEsol": 1460.0, "RPBE": 1502.0}, {"member": "-1", "note": "In r²SCAN it lies 279% above the host's phonon bands. The light atom with the largest share is H (92%), which is nearest to C at 1.10 Å and Hf at 2.17 Å.", "r²SCAN": 2971.0, "HSE06": 2987.0, "PBEsol": 2801.0, "RPBE": 2890.0}, {"member": "+1", "note": "In r²SCAN it lies 289% above the host's phonon bands. The light atom with the largest share is H (93%), which is nearest to C at 1.09 Å and Hf at 2.51 Å. Its form may be metastable in r²SCAN.", "r²SCAN": 3052.0, "HSE06": 3080.0, "PBEsol": 2922.0, "RPBE": 3003.0}, {"member": "+3", "note": "In r²SCAN it lies 284% above the host's phonon bands. The light atom with the largest share is H (93%), which is nearest to C at 1.09 Å and Zr at 2.42 Å. Its form may be metastable in r²SCAN.", "r²SCAN": 3009.0, "HSE06": 3044.0, "PBEsol": 2870.0, "RPBE": 2951.0}], "agreement": {"margin": 10.0, "all methods": {"on_each_member's_sign": {"agree": 4, "disagree": 0}, "on_each_pair's_order": {"agree": 6, "disagree": 0}}, "HSE06 against r²SCAN": {"on_each_member's_sign": {"agree": 4, "disagree": 0}, "on_each_pair's_order": {"agree": 6, "disagree": 0}, "mean_difference": 19.5, "mean_absolute_difference_as_percent_of_the_mean_size": 0.8, "mean_absolute_difference_in_changes_between_members_as_percent_of_their_mean_size": 2.6}, "PBEsol against r²SCAN": {"on_each_member's_sign": {"agree": 4, "disagree": 0}, "on_each_pair's_order": {"agree": 6, "disagree": 0}, "mean_difference": -124.0, "mean_absolute_difference_as_percent_of_the_mean_size": 4.7, "mean_absolute_difference_in_changes_between_members_as_percent_of_their_mean_size": 7.5}, "RPBE against r²SCAN": {"on_each_member's_sign": {"agree": 4, "disagree": 0}, "on_each_pair's_order": {"agree": 6, "disagree": 0}, "mean_difference": -50.8, "mean_absolute_difference_as_percent_of_the_mean_size": 1.9, "mean_absolute_difference_in_changes_between_members_as_percent_of_their_mean_size": 4.5}}}]}